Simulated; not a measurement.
{"reaction": "MoO2I2 + H2O2 → MoO2(OOH)I + HI", "what": "Protolysis in the gas: the OOH of H2O2 takes the place of I on Mo, and that leaves with its H.", "about": "One reaction of two uncharged molecules in the gas. The first is a precursor for atomic layer or chemical vapour deposition, a fragment of one or the product of its earlier exchanges, and the other a co-reactant, etchant, by-product or radical that it may meet. Such reactions run where doses overlap, and are only analogues of those on a surface. The reaction was listed by rule, so the same pair may react faster in another way, and its molecules may never have been made. Each is taken as a monomer, though some, such as BH3 and many of Al's, dimerise. Formulas show which atoms are joined, and no multiple bonds.", "method": {"program": "PySCF 2.15.1, in Gaussian basis sets with density fitting. Elements beyond Kr have scalar-relativistic core potentials, and lighter ones no relativity.", "search": "The learned potential OrbMol-v2 searched each molecule's shapes, conformers and spins. It sought the path from random guesses with the bonds half made, and by drawing the free molecules together, and followed each saddle down on both sides. Isomers of one complex are taken to interconvert freely.", "structures": "The lowest few forms of each molecule and the lowest path's saddles were relaxed in ωB97X-D3(BJ), in def2-TZVP with def2-SVP on C and H. So were that path's intermediates, and the reactants' complex and the deepest one where the potential binds them by over 34 kJ/mol, in one whole spin. That functional also gave the harmonic vibrations (by finite differences), the dipoles, the Mayer bond orders and the Hirshfeld charges, whose free atoms are spherical, spin-restricted Hartree–Fock ones.", "energies": "Single points on those structures in def2-TZVPD, with no counterpoise correction. ωB97M-V is the main method, and each molecule has the spin that is lowest in it. Open shells are unrestricted, and so is a singlet saddle, pair's complex or molecule with a partly filled d shell, where ωB97X-D3(BJ) finds that lower. Those states were tested for stability only in that functional, from which the others start. The d⁰ molecules of Cr, Ru and Os were tested too, unless a doubt says otherwise, but are taken as open shells only where all four functionals prefer that by 8 kJ/mol or more, since exact exchange favours it. Other singlet molecules are restricted and untested. r²SCAN has no exact exchange, and usually puts barriers too low. Spin–orbit coupling is left out, but for the levels of free O, OH and halogen atoms, which are from separate first-order PBE0 runs in our DFT code.", "CCSD(T)": "On restricted Hartree–Fock orbitals with a frozen core, in def2-TZVPP, plus MP2's change on going to def2-QZVPP. It isn't extrapolated to a complete basis. Transition metals' outer s and p shells, and the d shells of Ga to Br and In to I, are correlated in these valence bases with no counterpoise correction, which overbinds their saddles and complexes (by up to 26 kJ/mol, or 39%, in a few tests in MP2).", "thermal_terms": "Ideal gases at 1 bar, of rigid rotors with unscaled harmonic vibrations, each in one conformer. The entropy of modes under about 100 cm⁻¹ is damped by Grimme's formula. All the methods share these terms.", "rates": "Transition-state theory from the free reactants over each saddle, with Eckart's tunnelling. That is in series with their meeting, as hard spheres 5 Å across, and with the products' parting, by detailed balance with such a meeting (or for a single product, with its falling apart at kT/h). They're forward rates, in the limit of high pressure, with any complex in a steady state. An error of 10 kJ/mol changes one eightfold at 300 °C. The shared entropies' error can be tenfold too, and isn't in the spread."}, "known_errors": ["Against measurements on small molecules, ωB97M-V missed three of our five marks. Its reaction enthalpies are off by 7 kJ/mol on average (8%) in 27 cases with no transition metal, which passed, and by 20 (24%) in 14 with one, which missed. Its 16 rates of abstraction are off threefold on average, which passed. Its 12 other rates are off twentyfold, and their changes between like cases by 106%, which missed. The worst are its only two of transition metals: Ti(NMe2)4 with NH3 is ten million times too slow, for no known reason, and Fe(CO)4 with H2, which changes spin, 20,000 times too fast. Its 20 activation energies are off by 7 kJ/mol (42%), which missed. In that order CCSD(T), which lacks that Ti case, is off by 6%, 16%, elevenfold, eightfold and 21%. Four more cases have no calculated rate. Nearly all the rates are of silanes and germanes, and none is of Mo, W, Ru, Rh or Ir, nor of an exchange between centres, a silylation, an addition to an oxo or a transfer of O.", "In 47 random cases with a rate, most of them small, a separate search from other random starts gave one over ten times higher in 1 (2%), by 300,000 times, and over ten times lower in 2.", "DFT refines only the potential's lowest saddle for a stage, unless that fails. "], "molecules": {"MoO2I2": {"spin": "singlet", "reacting_bonds": ["Mo–I 2.57 Å, order 1.12"], "charges_e": ["Mo +0.75"], "dipole_D": 1.74, "symmetry_number": 2}, "H2O2": {"spin": "singlet", "reacting_bonds": ["H–O 0.97 Å, order 0.98"], "dipole_D": 1.85, "symmetry_number": 2}, "MoO2(OOH)I": {"spin": "singlet", "reacting_bonds": ["Mo–O 1.92 Å, order 0.82; summed over that group's 2 donor atoms, 1.05"], "charges_e": ["Mo +0.85"], "dipole_D": 2.54, "symmetry_number": 1}, "HI": {"spin": "singlet", "reacting_bonds": ["H–I 1.61 Å, order 0.99"], "dipole_D": 0.51, "symmetry_number": 1}}, "reaction_enthalpy_at_298_K_kJ_mol": {"ωB97M-V": 10.6, "PW6B95-D3(BJ)": 21.8, "PBE0-D3(BJ)": 23.4, "r²SCAN-D4": 5.5, "CCSD(T)": 21.3, "range": "17.9 kJ/mol, 108% of their mean size", "signs": "agree"}, "of_which_zero_point_kJ_mol": -11.1, "reaction_entropy_at_298_K_J_mol_K": -11.9, "ωB97M-V_reaction_free_energy_at_1_bar_kJ_mol": {"100 °C": 14.9, "200 °C": 15.8, "300 °C": 16.5, "400 °C": 17.1}, "paths": [{"whole_spin": "singlet", "tries": 216, "path": "The lowest found. A lower one may exist.", "stages": [{"saddle_between": "the reactants' complex and the products' complex, by descents in DFT", "imaginary_mode_cm-1": "808i", "enthalpy_over_the_free_reactants_at_298_K_kJ_mol": {"ωB97M-V": 41.1, "PW6B95-D3(BJ)": 45.2, "PBE0-D3(BJ)": 39.7, "r²SCAN-D4": 22.0, "CCSD(T)": 42.4, "range": "23.2 kJ/mol, 61% of their mean size", "signs": "agree"}, "of_which_zero_point_kJ_mol": -9.6, "entropy_at_298_K_J_mol_K": -172.7, "parting": ["Mo–I 3.30 Å, order 0.34", "H–O 1.29 Å, order 0.35"], "forming": ["Mo–O 2.06 Å, order 0.52; summed over that group's 2 donor atoms, 0.80", "H–I 1.82 Å, order 0.60"], "charge_on_the_first_reactants_atoms_e": -0.05, "structure_Å": "Mo 0.00 0.00 0.00; I -0.82 -2.65 1.79; I -1.83 1.28 1.32; O 1.35 -0.04 0.96; O 0.36 1.02 -1.25; O -1.45 -1.38 -1.08; H -1.90 -1.92 -0.37; O -0.08 -1.81 -0.99; H -0.16 -2.50 0.10"}], "lowest_complexes_found": [{"what": "the reactants' complex", "enthalpy_over_the_free_reactants_at_298_K_kJ_mol": {"ωB97M-V": -34.6, "PW6B95-D3(BJ)": -31.5, "PBE0-D3(BJ)": -30.4, "r²SCAN-D4": -34.2, "range": "4.2 kJ/mol, 13% of their mean size", "signs": "agree"}, "entropy_at_298_K_J_mol_K": -154.4, "parting": ["Mo–I 2.61 Å, order 1.06", "H–O 0.97 Å, order 0.95"], "forming": ["Mo–O 2.56 Å, order 0.21; summed over that group's 2 donor atoms, 0.24", "H–I 2.92 Å, order 0.00"], "charge_on_the_first_reactants_atoms_e": -0.06}]}], "rates": {"°C": [100, 200, 300, 400], "log10_rate_constant_cm3_per_molecule_and_s": {"ωB97M-V": [-21.0, -19.7, -18.9, -18.2], "PW6B95-D3(BJ)": [-21.6, -20.2, -19.2, -18.5], "PBE0-D3(BJ)": [-20.8, -19.6, -18.7, -18.1], "r²SCAN-D4": [-18.4, -17.6, -17.1, -16.7], "CCSD(T)": [-21.2, -19.9, -19.0, -18.3], "range": [3.2, 2.6, 2.1, 1.8]}, "ωB97M-V_log10_chance_per_collision": [-11.6, -10.4, -9.6, -8.9], "ωB97M-V_limited_at_300_°C_by": "a saddle", "ωB97M-V_tunnelling_factor_at_the_highest_saddle": [1.6, 1.3, 1.2, 1.2]}, "run_times": ["search over shapes, conformers and spins, with the learned potential OrbMol-v2, 4 runs (2 to 7 atoms): 7 to 35 s each on 4 vCPUs (AMD EPYC, Intel Xeon).", "ωB97X-D3(BJ) relaxations and vibrations, and single points in four functionals, in PySCF, 2 runs (5 to 7 atoms): 438 to 627 s each on 8 vCPUs (AMD EPYC, Intel Xeon).", "ωB97X-D3(BJ) relaxations and vibrations, and single points in four functionals, in PySCF, 2 runs (2 to 4 atoms): 11 to 23 s each on 4 vCPUs (AMD EPYC).", "search for a reaction's path, with the learned potential OrbMol-v2, 2 runs (9 atoms): 187 to 473 s each on 16 vCPUs (AMD EPYC).", "ωB97X-D3(BJ) saddle search and vibrations, and single points in four functionals, in PySCF (9 atoms): 2,723 s on 8 vCPUs (AMD EPYC).", "ωB97X-D3(BJ) relaxation of a complex, its vibrations, and single points in four functionals, in PySCF (9 atoms): 1,004 s on 8 vCPUs (AMD EPYC).", "CCSD(T) in a triple-zeta basis, and MP2 in that and a quadruple-zeta one, in PySCF, 2 runs (7 to 9 atoms): 852 to 3,307 s each on 16 vCPUs (AMD EPYC).", "CCSD(T) in a triple-zeta basis, and MP2 in that and a quadruple-zeta one, in PySCF (5 atoms): 1,362 s on 8 vCPUs (AMD EPYC).", "CCSD(T) in a triple-zeta basis, and MP2 in that and a quadruple-zeta one, in PySCF, 2 runs (2 to 4 atoms): 5 to 10 s each on 4 vCPUs (AMD EPYC)."]}